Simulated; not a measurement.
{"formula": "TaAl", "space_group": "Cmcm", "property": "orbital make-up of the electronic states", "method": {"name": "r²SCAN, with Löwdin's projections of the states", "program": "our DFT code", "known_error": "In our tests on 61 crystals, our DFT code and VASP agreed within 0.05 eV on a centre and 1 point on a share nine times in ten, but another choice of orbitals often changes a share by 10 to 60% of itself, and typically moves a centre by 0.1 eV, or by 0.3 for an early metal's d and 0.7 for a metal's p."}, "notes": ["Our DFT code projects the states on free atoms' orbitals, made orthogonal by Löwdin's method, and our own script averages over energy, so counts and shares are approximate.", "A shell's centre is the mean energy of the middle 80% of its filled states, over all its element's atoms, and its marks are the means around their 10% and 90% points. Its count includes its share of the bonds, so a formally empty shell has one too.", "Energies are from the Fermi level, and states are counted down to −17 eV. A shell may have gaps between its marks, so its centre is a mean and needn't be a level. Weight in a distant band can pull a mark far out, and the centre too.", "Densities of states are of both spins, and are converged to about 5%, except beside narrow peaks and in dips. Those at the Fermi level are averaged over about 0.1 eV, so beside a steep edge they take in its tail.", "The rest of the states lies in shells that aren't named, such as most elements' outer s, or in no orbital, as between the atoms. Most metals' empty p shells aren't projected on, so their neighbours' counts and shares take in part of that weight.", "These states are calculated without spin–orbit coupling, which would split Ta 5d."], "caution": "The crystal's structure or ground state is in some doubt; see the notes after the results.", "values": {"filled_shells": {"Ta 5d": {"electrons_per_atom": 4.1, "centre_eV": -2.26, "lower_mark_eV": -5.1, "upper_mark_eV": -0.6}, "Al 3p": {"electrons_per_atom": 2.3, "centre_eV": -3.74, "lower_mark_eV": -7.5, "upper_mark_eV": -1.2}}, "states_at_the_fermi_level_per_eV_per_atom": 0.47, "mean_states_per_eV_per_atom_in_ranges_from_the_fermi_level": {"−1.5 to 0 eV": 0.66, "−0.3 to 0 eV": 0.49, "0 to 0.3 eV": 0.43, "0 to 1.5 eV": 0.52}, "shares_at_the_fermi_level_percent": {"Ta 5d": 78, "Al 3p": 16, "the rest": 6}, "states_at_the_fermi_level_per_eV_per_atom_of_its_element": {"Ta 5d": 0.74, "Al 3p": 0.16}}, "structure": {"cell": {"a": 2.898, "b": 10.478, "c": 4.356}, "sites": [["Ta", "4c", 0, 0.1717, 0.25], ["Al", "4c", 0, 0.4312, 0.25]], "relaxed_in": "r²SCAN", "starting_structure": "a guess, made by putting other elements into a known structure and scaling its cell"}, "ground_state": {"method": "r²SCAN", "program": "our DFT code", "energy_above_hull_meV_per_atom": 75, "magnetic_order": "none"}, "notes_on_the_results": {"notes": ["Within 1.5 eV of the Fermi level the density of states, per eV and atom and averaged over about 0.1 eV, is highest (1.03) at −1.10 eV. It stays above half of that from −2.83 to −0.63 eV, which reaches beyond those 1.5 eV. Within 1.5 eV of the Fermi level it is lowest (0.35) at −0.40 eV.", "The remaining notes are on the crystal's structure and ground state.", "The crystal's relaxation moved far from the starting structure.", "Another structure of this formula, one built by analogy with a form of VAl, in space group Cmmm, lies 24 meV per atom below the crystal."]}, "run_times": {"this_property": ["Our DFT code, r²SCAN single point with density of states (4 atoms, 1,352 k-points, 7,935-point k-mesh for the density of states): 10 s on 16 vCPUs (AMD EPYC)."]}}